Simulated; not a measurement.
{"reaction": "HfHF3 + AlH3 → HfH2F2 + AlH2F", "what": "Exchange of ligands in the gas: F on Hf changes places with H on the Al of AlH3.", "about": "One reaction of two uncharged molecules in the gas. The first is a precursor for atomic layer or chemical vapour deposition, a fragment of one or the product of its earlier exchanges, and the other a co-reactant, etchant, by-product or radical that it may meet. Such reactions run where doses overlap, and are only analogues of those on a surface. The reaction was listed by rule, so the same pair may react faster in another way, and its molecules may never have been made. Each is taken as a monomer, though some, such as BH3 and many of Al's, dimerise. Formulas show which atoms are joined, and no multiple bonds.", "method": {"program": "PySCF 2.15.1, in Gaussian basis sets with density fitting. Elements beyond Kr have scalar-relativistic core potentials, and lighter ones no relativity.", "search": "The learned potential OrbMol-v2 searched each molecule's shapes, conformers and spins. It sought the path from random guesses with the bonds half made, and by drawing the free molecules together, and followed each saddle down on both sides. Isomers of one complex are taken to interconvert freely.", "structures": "The lowest few forms of each molecule and the lowest path's saddles were relaxed in ωB97X-D3(BJ), in def2-TZVP with def2-SVP on C and H. So were that path's intermediates, and the reactants' complex and the deepest one where the potential binds them by over 34 kJ/mol, in one whole spin. That functional also gave the harmonic vibrations (by finite differences), the dipoles, the Mayer bond orders and the Hirshfeld charges, whose free atoms are spherical, spin-restricted Hartree–Fock ones.", "energies": "Single points on those structures in def2-TZVPD, with no counterpoise correction. ωB97M-V is the main method, and each molecule has the spin that is lowest in it. Open shells are unrestricted, and so is a singlet saddle, pair's complex or molecule with a partly filled d shell, where ωB97X-D3(BJ) finds that lower. Those states were tested for stability only in that functional, from which the others start. The d⁰ molecules of Cr, Ru and Os were tested too, unless a doubt says otherwise, but are taken as open shells only where all four functionals prefer that by 8 kJ/mol or more, since exact exchange favours it. Other singlet molecules are restricted and untested. r²SCAN has no exact exchange, and usually puts barriers too low. Spin–orbit coupling is left out, but for the levels of free O, OH and halogen atoms, which are from separate first-order PBE0 runs in our DFT code.", "CCSD(T)": "On restricted Hartree–Fock orbitals with a frozen core, in def2-TZVPP, plus MP2's change on going to def2-QZVPP. It isn't extrapolated to a complete basis. Transition metals' outer s and p shells, and the d shells of Ga to Br and In to I, are correlated in these valence bases with no counterpoise correction, which overbinds their saddles and complexes (by up to 26 kJ/mol, or 39%, in a few tests in MP2).", "thermal_terms": "Ideal gases at 1 bar, of rigid rotors with unscaled harmonic vibrations, each in one conformer. The entropy of modes under about 100 cm⁻¹ is damped by Grimme's formula. All the methods share these terms.", "rates": "Transition-state theory from the free reactants over each saddle, with Eckart's tunnelling. That is in series with their meeting, as hard spheres 5 Å across, and with the products' parting, by detailed balance with such a meeting (or for a single product, with its falling apart at kT/h). They're forward rates, in the limit of high pressure, with any complex in a steady state. An error of 10 kJ/mol changes one eightfold at 300 °C. The shared entropies' error can be tenfold too, and isn't in the spread."}, "known_errors": ["Against measurements on small molecules, ωB97M-V missed three of our five marks. Its reaction enthalpies are off by 7 kJ/mol on average (8%) in 27 cases with no transition metal, which passed, and by 20 (24%) in 14 with one, which missed. Its 16 rates of abstraction are off threefold on average, which passed. Its 12 other rates are off twentyfold, and their changes between like cases by 106%, which missed. The worst are its only two of transition metals: Ti(NMe2)4 with NH3 is ten million times too slow, for no known reason, and Fe(CO)4 with H2, which changes spin, 20,000 times too fast. Its 20 activation energies are off by 7 kJ/mol (42%), which missed. In that order CCSD(T), which lacks that Ti case, is off by 6%, 16%, elevenfold, eightfold and 21%. Four more cases have no calculated rate. Nearly all the rates are of silanes and germanes, and none is of Mo, W, Ru, Rh or Ir, nor of an exchange between centres, a silylation, an addition to an oxo or a transfer of O.", "In 47 random cases with a rate, most of them small, a separate search from other random starts gave one over ten times higher in 1 (2%), by 300,000 times, and over ten times lower in 2.", "DFT refines only the potential's lowest saddle for a stage, unless that fails. "], "molecules": {"HfHF3": {"spin": "singlet", "reacting_bonds": ["Hf–F 1.90 Å, order 0.99"], "charges_e": ["Hf +0.96"], "dipole_D": 0.04, "symmetry_number": 3}, "AlH3": {"spin": "singlet", "reacting_bonds": ["Al–H 1.59 Å, order 0.95"], "charges_e": ["Al +0.49"], "dipole_D": 0.0, "symmetry_number": 6}, "HfH2F2": {"spin": "singlet", "reacting_bonds": ["Hf–H 1.85 Å, order 0.97"], "charges_e": ["Hf +0.87"], "dipole_D": 0.32, "symmetry_number": 2}, "AlH2F": {"spin": "singlet", "reacting_bonds": ["Al–F 1.66 Å, order 1.08"], "charges_e": ["Al +0.61"], "dipole_D": 1.37, "symmetry_number": 2}}, "reaction_enthalpy_at_298_K_kJ_mol": {"ωB97M-V": 41.1, "PW6B95-D3(BJ)": 43.0, "PBE0-D3(BJ)": 45.2, "r²SCAN-D4": 47.0, "CCSD(T)": 41.7, "range": "5.9 kJ/mol, 14% of their mean size", "signs": "agree"}, "of_which_zero_point_kJ_mol": 1.9, "reaction_entropy_at_298_K_J_mol_K": 14.6, "ωB97M-V_reaction_free_energy_at_1_bar_kJ_mol": {"100 °C": 35.6, "200 °C": 34.1, "300 °C": 32.6, "400 °C": 31.1}, "paths": [{"whole_spin": "singlet", "tries": 64, "path": "The lowest found. A lower one may exist.", "stages": [{"no_barrier": "On the potential the free reactants can fall together into the products' complex with no barrier. ωB97X-D3(BJ) single points at 16 places on that approach, from +0 to -129 kJ/mol over those molecules in their lowest spins, show none over 4 kJ/mol, though one between two of them wouldn't show, and that functional and basis tend to bind more than ωB97M-V does."}], "lowest_complexes_found": [{"what": "the reactants' complex", "enthalpy_over_the_free_reactants_at_298_K_kJ_mol": {"ωB97M-V": -131.2, "PW6B95-D3(BJ)": -143.8, "PBE0-D3(BJ)": -141.8, "r²SCAN-D4": -147.1, "range": "15.9 kJ/mol, 11% of their mean size", "signs": "agree"}, "entropy_at_298_K_J_mol_K": -154.3, "parting": ["Hf–F 1.91 Å, order 1.01", "Al–H 1.66 Å, order 0.63"], "forming": ["Hf–H 2.15 Å, order 0.31", "Al–F 3.81 Å, order 0.00"], "other_bonds_between_the_two": ["Hf–Al 2.66 Å, order 0.51", "Hf–H 2.15 Å, order 0.31", "H–Al 1.66 Å, order 0.63"], "charge_on_the_first_reactants_atoms_e": -0.1}]}], "rates": {"no_saddle": "The methods enter only by the reaction's free energy, so their agreement says nothing of the rate's error.", "°C": [100, 200, 300, 400], "log10_rate_constant_cm3_per_molecule_and_s": {"ωB97M-V": [-14.4, -13.2, -12.3, -11.7], "PW6B95-D3(BJ)": [-14.7, -13.4, -12.5, -11.9], "PBE0-D3(BJ)": [-15.0, -13.6, -12.7, -12.1], "r²SCAN-D4": [-15.3, -13.8, -12.9, -12.2], "CCSD(T)": [-14.5, -13.2, -12.4, -11.8], "range": [0.9, 0.6, 0.6, 0.5]}, "ωB97M-V_log10_chance_per_collision": [-5.1, -3.8, -3.1, -2.5], "ωB97M-V_limited_at_300_°C_by": "the products' parting, so this is only a ceiling, and the need to line up can make the real rate far lower"}, "doubts": ["Some of these results are doubtful; see the notes after them."], "notes_on_the_results": {"doubts": ["At 100 °C and 1 bar a complex's free energy in ωB97M-V is 73 kJ/mol under both the free reactants' and the products'. So once collisions have cooled it the pair can be held there, and the products may come far more slowly than this rate, which counts only free reactants."]}, "run_times": ["search over shapes, conformers and spins, with the learned potential OrbMol-v2, 4 runs (4 to 5 atoms): 10 to 17 s each on 4 vCPUs (AMD EPYC, Intel Xeon).", "ωB97X-D3(BJ) relaxations and vibrations, and single points in four functionals, in PySCF, 4 runs (4 to 5 atoms): 15 to 70 s each on 4 vCPUs (AMD EPYC).", "search for a reaction's path, with the learned potential OrbMol-v2 (9 atoms): 123 s on 16 vCPUs (Intel Xeon).", "ωB97X-D3(BJ) single points along a path, in PySCF (9 atoms): 93 s on 8 vCPUs (AMD EPYC).", "ωB97X-D3(BJ) relaxation of a complex, its vibrations, and single points in four functionals, in PySCF (9 atoms): 324 s on 8 vCPUs (Intel Xeon).", "CCSD(T) in a triple-zeta basis, and MP2 in that and a quadruple-zeta one, in PySCF (5 atoms): 102 s on 8 vCPUs (AMD EPYC).", "CCSD(T) in a triple-zeta basis, and MP2 in that and a quadruple-zeta one, in PySCF, 3 runs (4 to 5 atoms): 7 to 59 s each on 4 vCPUs (AMD EPYC)."]}